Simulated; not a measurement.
{"material": "R-3m SrCN₂(01-12) on P4mm PbTiO₃(100)", "family": "junctions of semiconductors and insulators", "design": {"substrate": "PbTiO3", "film": "SrCN2", "fit": 1}, "method": "One abrupt interface between two stoichiometric slabs in vacuum, at 0 K, with the film strained to the substrate. Indices are on the axes of each space group's standard setting. Each crystal was relaxed beforehand in r²SCAN+rVV10 in VASP. The learned potential PET-MAD ranked its faces and endings, and with D3 chose the arrangement, and but for magnetic metals and some other magnets set the film's thinning and inner displacements and each slab's far face, which DFT holds as they are. r²SCAN+rVV10 in our DFT code (PAW, 480 eV, dipole correction) relaxed up to 6 Å on each side of the interface, and the same atoms of each slab alone, for up to three pairs of endings. The values are those of the pair with the highest work of separation less the cost of its two cuts, which is the potential's less what the bare slabs gain in DFT. Band edges are those of the unstrained bulk crystals in HSE06, plus any spin–orbit shift from r²SCAN in VASP, lined up by the atoms' potentials in each slab's middle, and followed to the interface along any field there.", "check_against_measurements": {"summary": "The valence offsets were compared with published measurements on 103 pairs, whatever face was measured, and the conduction offsets on 40, many of them derived from measured gaps. They were 0.91 and 0.93 eV off (root mean square). Half of the valence offsets were within 0.38 eV, but 19 missed by over 1 eV, and the worst by 3.9 eV. Sorted afterwards, those with a face that is said to be made neutral by a partly filled plane, or with a warning of a field, did no better than predicting no change, and those with a gap of over 6 eV were about 1.2 eV off. The work and the dipole are unchecked. About a fifth of the library was added after this comparison: most of its magnets, ordered alloys and semimetals, every crystal of over 24 atoms, and those with Pr, Nd or a noble gas.", "properties": {"valence offset": {"bar": "missed, with a mean error in a change of 0.92 eV, against a bar of 0.35 and 1.76 for predicting no change", "least_change_taken_as_resolved": "0.95 eV"}, "conduction offset": {"bar": "missed, with a mean error in a change of 0.70 eV, against a bar of 0.35 and 1.42 for predicting no change", "least_change_taken_as_resolved": "0.95 eV"}}}, "known_limit": "Our DFT code often warns that a k-mesh, which is shifted off Γ, lacks the crystal's symmetry. For 107 bulk crystals with that warning, the HSE06 gaps were within 0.1 eV of VASP's. Its effect on the slabs is untested.", "warnings": ["Nothing tests how far the two crystals would react in time, or whether this interface could be grown. Other faces, endings or oxygen contents can give very different values."], "caution": "Some of these results are doubtful; see the notes after them.", "substrate": {"formula": "PbTiO3", "space_group": "P4mm", "lattice_lengths_A": [3.895, 3.895, 4.133], "face": "(100)", "cells_in_the_ending": 1, "outer_planes_before_relaxing": "TiO₂, PbO at 1.9 Å", "on_the_relaxed_bare_face": "each element's outermost atom lies at a depth of 0.0 Å for O, 0.2 Å for Ti and 1.7 Å for Pb", "hse06_gap_eV": 2.86, "r2scan_rvv10_gap_without_spin_orbit_coupling_eV": 2.0, "spin_orbit_coupling_included": true, "bare_ionisation_energy_eV": 6.21, "bare_electron_affinity_eV": 3.35}, "film": {"formula": "SrCN2", "space_group": "R-3m", "lattice_lengths_A": [3.952, 3.952, 15.122], "face": "(01-12)", "cells_in_the_ending": 1, "outer_planes_before_relaxing": "N, SrC at 0.5 Å, N at 1.0 Å", "on_the_relaxed_bare_face": "each element's outermost atom lies at a depth of 0.0 Å for N, 0.4 Å for C and 0.4 Å for Sr", "note": "The lattice lengths are the unstrained crystal's, and the bare levels the strained film's.", "hse06_gap_eV": 4.41, "r2scan_rvv10_gap_without_spin_orbit_coupling_eV": 3.46, "spin_orbit_coupling_included": true, "bare_ionisation_energy_eV": 5.21, "bare_electron_affinity_eV": 0.81}, "fit": "3 cells of SrCN₂(01-12) on 4 of PbTiO₃(100), with [2-1-10] along [010], in 64.4 Å² and 172 atoms; the film is strained by −0.4% and −1.4% in the plane and +2.3% along its normal", "values": {"valence_offset_eV": 0.12, "conduction_offset_eV": 1.67, "work_of_separation_J_per_m2": 1.42, "shortest_distance_across_A": 2.11, "interface_dipole_eV": -0.87, "alignment": "between types I and II, as the two valence edges are nearly level"}, "standard_errors": {}, "definitions": {"valence_offset_eV": "The film's valence edge less the substrate's.", "conduction_offset_eV": "The film's conduction edge less the substrate's.", "work_of_separation_J_per_m2": "The energy to part the interface into two relaxed slabs, with the film still strained.", "shortest_distance_across_A": "The shortest distance between an atom of the substrate and one of the film.", "interface_dipole_eV": "How far joining raises the film's levels against the substrate's, from where a common vacuum level puts them."}, "search": ["the learned potential PET-MAD, with D3's dispersion, relaxed 32 placings of 2 pairs of endings, and has a work of separation of 1.45 J/m² for this one", "PbTiO₃ ends, before relaxing and in one cell of its face, in TiO₂, PbO at 1.9 Å", "SrCN₂ ends, before relaxing and in one cell of its face, in N, SrC at 0.5 Å, N at 1.0 Å"], "other_endings": ["in the same DFT with PbTiO₃ ending in PbO, TiO₂ at 1.9 Å, which ranks 0.81 J/m² behind: valence offset −0.04 eV, conduction offset +1.51 eV, dipole +0.04 eV and work of separation 0.62 J/m², with a bare ionisation energy of 5.13 eV for PbTiO₃ and N–Pb nearest across (its joined cell's furthest atom, of N, moved 0.56 Å)"], "bonding": "shortest distance across 2.11 Å (N–Ti, the film's atom first); contacts within 1.17 times their covalent radii and 0.7 Å of both atoms' shortest: N–Ti 6.2 per nm² at 2.11–2.42 Å, Sr–O 12.4 per nm² at 2.58–2.93 Å, C–Ti 1.6 per nm² at 2.71 Å", "structure": {"cell_A": [[3.895, 0.0, 0.0], [0.0, 16.532, 0.0], [0.0, 0.0, 50.4]], "symbols": "Pb O Ti O O Pb O Ti O O Pb O Ti O O Pb O Ti O O Pb O Ti O O Pb O Ti O O Pb O Ti O O Pb O Ti O O Pb O Ti O O Pb O Ti O O Pb O Ti O O Pb O Ti O O Pb O Ti O O Pb O Ti O O Pb O Ti O O Pb O Ti O O Pb O Ti O O Pb O Ti O O Pb O Ti O O Pb O Ti O O N Sr C N N Sr C N N Sr C N N Sr C N N Sr C N N Sr C N N Sr C N N Sr C N N Sr C N N Sr C N N Sr C N N Sr C N N Sr C N N Sr C N N Sr C N N Sr C N N Sr C N N Sr C N", "substrate_atoms": 100, "positions_from_the_learned_potential_A": [[0.01, 16.36, 7.16], [1.95, 2.58, 7.15], [1.95, 2.21, 9.0], [1.94, 0.44, 9.01], [3.89, 2.58, 9.03], [0.01, 16.52, 11.03], [1.94, 2.56, 11.0], [1.95, 2.23, 12.94], [1.95, 0.44, 12.94], [0.0, 2.54, 12.94], [0.0, 0.02, 14.88], [1.95, 2.54, 14.88], [1.95, 2.23, 16.83], [1.95, 0.44, 16.83], [0.0, 2.54, 16.83], [0.0, 0.02, 18.78], [1.95, 2.54, 18.78], [1.95, 2.27, 20.73], [1.95, 0.5, 20.76], [0.0, 2.58, 20.75], [0.01, 0.01, 22.7], [1.95, 2.7, 22.7], [1.95, 2.26, 24.61], [1.95, 0.49, 24.53], [0.0, 2.55, 24.64], [0.01, 3.96, 7.16], [1.95, 6.71, 7.15], [1.95, 6.35, 9.0], [1.94, 4.57, 9.01], [3.89, 6.71, 9.03], [0.01, 4.12, 11.03], [1.94, 6.69, 11.0], [1.95, 6.36, 12.94], [1.95, 4.58, 12.94], [0.0, 6.68, 12.94], [0.0, 4.15, 14.88], [1.95, 6.68, 14.88], [1.95, 6.36, 16.83], [1.95, 4.58, 16.83], [0.0, 6.68, 16.83], [0.0, 4.15, 18.78], [1.95, 6.68, 18.78], [1.95, 6.31, 20.7], [1.95, 4.56, 20.64], [0.0, 6.65, 20.68], [0.0, 4.17, 22.76], [1.95, 6.49, 22.65], [1.95, 6.5, 24.56], [1.95, 4.8, 25.07], [0.0, 6.72, 24.64], [0.01, 8.09, 7.16], [1.95, 10.85, 7.15], [1.95, 10.48, 9.0], [1.94, 8.7, 9.01], [3.89, 10.84, 9.03], [0.01, 8.25, 11.03], [1.94, 10.82, 11.0], [1.95, 10.5, 12.94], [1.95, 8.71, 12.94], [0.0, 10.81, 12.94], [0.0, 8.28, 14.88], [1.95, 10.81, 14.88], [1.95, 10.5, 16.83], [1.95, 8.71, 16.83], [0.0, 10.81, 16.83], [0.0, 8.28, 18.78], [1.95, 10.81, 18.78], [1.95, 10.51, 20.71], [1.95, 8.73, 20.74], [0.0, 10.81, 20.73], [0.01, 8.27, 22.63], [1.95, 10.86, 22.68], [1.95, 10.36, 24.52], [1.95, 8.65, 24.21], [0.0, 10.74, 24.69], [0.01, 12.23, 7.16], [1.95, 14.98, 7.15], [1.95, 14.61, 9.0], [1.94, 12.84, 9.01], [3.89, 14.98, 9.03], [0.01, 12.38, 11.03], [1.94, 14.96, 11.0], [1.95, 14.63, 12.94], [1.95, 12.84, 12.94], [0.0, 14.94, 12.94], [0.0, 12.41, 14.88], [1.95, 14.94, 14.88], [1.95, 14.63, 16.83], [1.95, 12.84, 16.83], [0.0, 14.94, 16.83], [0.0, 12.41, 18.78], [1.95, 14.94, 18.78], [1.95, 14.61, 20.72], [1.95, 12.84, 20.7], [0.0, 14.95, 20.7], [0.01, 12.43, 22.8], [1.95, 14.9, 22.65], [1.95, 14.59, 24.57], [1.95, 12.84, 24.68], [0.0, 14.96, 24.57], [3.89, 3.82, 43.25], [1.95, 2.28, 42.8], [3.89, 4.97, 42.85], [3.89, 6.13, 42.41], [1.95, 2.43, 40.25], [3.89, 0.77, 39.77], [1.95, 3.53, 39.71], [1.95, 4.63, 39.16], [0.0, 1.13, 37.18], [1.95, 4.94, 36.55], [0.0, 2.18, 36.56], [0.0, 3.24, 35.93], [1.95, 5.24, 33.99], [0.0, 3.53, 33.36], [1.95, 0.78, 33.36], [1.95, 1.83, 32.74], [0.0, 3.83, 30.8], [1.95, 2.18, 30.15], [0.0, 4.91, 30.22], [0.0, 5.99, 29.64], [1.95, 2.03, 26.69], [0.0, 5.42, 27.0], [1.95, 3.05, 27.39], [1.95, 4.02, 28.11], [3.89, 14.84, 43.25], [1.95, 13.3, 42.8], [3.89, 15.99, 42.85], [3.89, 0.62, 42.41], [1.95, 13.45, 40.25], [3.89, 11.79, 39.77], [1.95, 14.55, 39.71], [1.95, 15.65, 39.16], [0.0, 12.15, 37.18], [1.95, 15.96, 36.55], [0.0, 13.21, 36.56], [0.0, 14.26, 35.93], [1.95, 16.26, 33.99], [0.0, 14.55, 33.36], [1.95, 11.8, 33.36], [1.95, 12.85, 32.74], [3.89, 14.94, 30.69], [1.95, 13.19, 30.28], [3.9, 16.0, 30.04], [0.0, 0.51, 29.4], [1.95, 12.98, 27.78], [0.0, 0.29, 26.55], [1.95, 14.05, 27.23], [1.95, 15.12, 26.63], [3.89, 9.33, 43.25], [1.95, 7.79, 42.8], [3.89, 10.48, 42.85], [3.89, 11.64, 42.41], [1.95, 7.94, 40.25], [3.89, 6.28, 39.77], [1.95, 9.04, 39.71], [1.95, 10.14, 39.16], [0.0, 6.64, 37.18], [1.95, 10.45, 36.55], [0.0, 7.69, 36.56], [0.0, 8.75, 35.93], [1.95, 10.75, 33.99], [0.0, 9.04, 33.36], [1.95, 6.29, 33.36], [1.95, 7.34, 32.74], [0.0, 9.2, 30.7], [1.95, 7.55, 30.16], [0.0, 10.35, 30.27], [3.89, 11.49, 29.82], [1.95, 7.31, 26.81], [0.0, 11.42, 27.2], [1.95, 8.53, 26.78], [1.95, 9.77, 26.72]], "relaxed_positions_A": [[0.01, 16.36, 7.16], [1.95, 2.58, 7.15], [1.95, 2.21, 9.0], [1.94, 0.44, 9.01], [3.89, 2.58, 9.03], [0.01, 16.52, 11.03], [1.94, 2.56, 11.0], [1.95, 2.23, 12.94], [1.95, 0.44, 12.94], [0.0, 2.54, 12.94], [0.0, 0.02, 14.88], [1.95, 2.54, 14.88], [1.95, 2.23, 16.83], [1.95, 0.44, 16.83], [0.0, 2.54, 16.83], [0.0, 0.02, 18.78], [1.95, 2.54, 18.78], [1.95, 2.28, 20.73], [1.95, 0.5, 20.76], [-0.0, 2.58, 20.76], [0.0, 0.01, 22.66], [1.95, 2.7, 22.71], [1.95, 2.24, 24.61], [1.95, 0.48, 24.53], [-0.0, 2.53, 24.65], [0.01, 3.96, 7.16], [1.95, 6.71, 7.15], [1.95, 6.35, 9.0], [1.94, 4.57, 9.01], [3.89, 6.71, 9.03], [0.01, 4.12, 11.03], [1.94, 6.69, 11.0], [1.95, 6.36, 12.94], [1.95, 4.58, 12.94], [0.0, 6.68, 12.94], [0.0, 4.15, 14.88], [1.95, 6.68, 14.88], [1.95, 6.36, 16.83], [1.95, 4.58, 16.83], [0.0, 6.68, 16.83], [0.0, 4.15, 18.78], [1.95, 6.68, 18.78], [1.95, 6.31, 20.7], [1.95, 4.56, 20.65], [0.0, 6.65, 20.69], [-0.0, 4.18, 22.77], [1.95, 6.49, 22.66], [1.95, 6.53, 24.56], [1.95, 4.83, 25.1], [0.0, 6.73, 24.64], [0.01, 8.09, 7.16], [1.95, 10.85, 7.15], [1.95, 10.48, 9.0], [1.94, 8.7, 9.01], [3.89, 10.84, 9.03], [0.01, 8.25, 11.03], [1.94, 10.82, 11.0], [1.95, 10.5, 12.94], [1.95, 8.71, 12.94], [0.0, 10.81, 12.94], [0.0, 8.28, 14.88], [1.95, 10.81, 14.88], [1.95, 10.5, 16.83], [1.95, 8.71, 16.83], [0.0, 10.81, 16.83], [0.0, 8.28, 18.78], [1.95, 10.81, 18.78], [1.95, 10.52, 20.71], [1.95, 8.74, 20.75], [0.0, 10.81, 20.74], [0.0, 8.28, 22.62], [1.95, 10.87, 22.68], [1.95, 10.38, 24.52], [1.95, 8.66, 24.22], [0.0, 10.75, 24.69], [0.01, 12.23, 7.16], [1.95, 14.98, 7.15], [1.95, 14.61, 9.0], [1.94, 12.84, 9.01], [3.89, 14.98, 9.03], [0.01, 12.38, 11.03], [1.94, 14.96, 11.0], [1.95, 14.63, 12.94], [1.95, 12.84, 12.94], [0.0, 14.94, 12.94], [0.0, 12.41, 14.88], [1.95, 14.94, 14.88], [1.95, 14.63, 16.83], [1.95, 12.84, 16.83], [0.0, 14.94, 16.83], [0.0, 12.41, 18.78], [1.95, 14.94, 18.78], [1.95, 14.6, 20.71], [1.95, 12.83, 20.7], [-0.0, 14.94, 20.71], [0.0, 12.44, 22.81], [1.95, 14.9, 22.65], [1.95, 14.6, 24.56], [1.95, 12.85, 24.7], [-0.0, 14.97, 24.57], [3.89, 3.8, 43.21], [1.95, 2.26, 42.76], [3.89, 4.94, 42.81], [3.89, 6.11, 42.37], [1.95, 2.41, 40.21], [3.89, 0.75, 39.72], [1.95, 3.51, 39.66], [1.95, 4.61, 39.12], [0.0, 1.11, 37.14], [1.95, 4.92, 36.51], [0.0, 2.16, 36.51], [0.0, 3.22, 35.89], [1.95, 5.21, 33.95], [0.0, 3.51, 33.32], [1.95, 0.76, 33.32], [1.95, 1.81, 32.7], [0.0, 3.81, 30.77], [1.95, 2.17, 30.11], [0.0, 4.91, 30.21], [0.0, 6.0, 29.64], [1.95, 2.02, 26.71], [-0.0, 5.43, 26.98], [1.95, 3.05, 27.39], [1.95, 4.03, 28.1], [3.89, 14.82, 43.21], [1.95, 13.28, 42.76], [3.89, 15.97, 42.81], [3.89, 0.6, 42.37], [1.95, 13.43, 40.21], [3.89, 11.77, 39.72], [1.95, 14.53, 39.66], [1.95, 15.63, 39.12], [0.0, 12.13, 37.14], [1.95, 15.94, 36.51], [0.0, 13.18, 36.51], [0.0, 14.24, 35.89], [1.95, 16.24, 33.95], [0.0, 14.53, 33.32], [1.95, 11.78, 33.32], [1.95, 12.83, 32.7], [3.9, 14.95, 30.68], [1.95, 13.21, 30.25], [3.9, 16.0, 30.02], [0.0, 0.51, 29.37], [1.95, 12.98, 27.78], [0.0, 0.29, 26.53], [1.95, 14.06, 27.22], [1.95, 15.13, 26.63], [3.89, 9.31, 43.21], [1.95, 7.77, 42.76], [3.89, 10.46, 42.81], [3.89, 11.62, 42.37], [1.95, 7.92, 40.21], [3.89, 6.26, 39.72], [1.95, 9.02, 39.66], [1.95, 10.12, 39.12], [0.0, 6.62, 37.14], [1.95, 10.43, 36.51], [0.0, 7.67, 36.51], [0.0, 8.73, 35.89], [1.95, 10.73, 33.95], [0.0, 9.02, 33.32], [1.95, 6.27, 33.32], [1.95, 7.32, 32.7], [0.0, 9.21, 30.68], [1.95, 7.56, 30.11], [0.0, 10.37, 30.25], [3.9, 11.51, 29.81], [1.95, 7.33, 26.84], [0.0, 11.44, 27.18], [1.95, 8.55, 26.79], [1.95, 9.79, 26.73]], "largest_force_eV_per_A": 0.049}, "notes_on_the_results": {"warnings": ["The joined cell has rearranged, moving an atom of N in SrCN₂ by 1.9 Å, and another search could end elsewhere."]}, "run_times": ["structure search with the learned potential PET-MAD and D3 (172 atoms): 659 s on 16 vCPUs (AMD EPYC).", "r²SCAN+rVV10 potentials and edges of a bulk crystal in our DFT code, 2 runs (4 to 5 atoms): 4 to 8 s each on 16 vCPUs (AMD EPYC).", "HSE06 band edges of a bulk crystal in our DFT code, 2 runs (4 to 5 atoms): 6 to 10 s each on 16 vCPUs (AMD EPYC).", "r²SCAN+rVV10 relaxation of a slab in our DFT code, 5 runs (72 to 172 atoms): 43 to 653 s each on 16 vCPUs (AMD EPYC).", "r²SCAN+rVV10 single point of a slab in our DFT code, 5 runs (72 to 172 atoms): 25 to 211 s each on 16 vCPUs (AMD EPYC)."]}